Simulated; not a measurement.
{"material": "Pmc2₁ AlGaN₂(100) [wurtzite (11-20)] on Fd-3m MgAl₂O₄(111)", "family": "junctions of semiconductors and insulators", "design": {"substrate": "MgAl2O4", "film": "AlGaN2", "fit": 1}, "method": "One abrupt interface between two stoichiometric slabs in vacuum, at 0 K, with the film strained to the substrate. Indices are on the axes of each space group's standard setting. Each crystal was relaxed beforehand in r²SCAN+rVV10 in VASP. The learned potential PET-MAD ranked its faces and endings, and with D3 chose the arrangement, and but for magnetic metals and some other magnets set the film's thinning and inner displacements and each slab's far face, which DFT holds as they are. r²SCAN+rVV10 in our DFT code (PAW, 480 eV, dipole correction) relaxed up to 6 Å on each side of the interface, and the same atoms of each slab alone, for up to three pairs of endings. The values are those of the pair with the highest work of separation less the cost of its two cuts, which is the potential's less what the bare slabs gain in DFT. Band edges are those of the unstrained bulk crystals in HSE06, plus any spin–orbit shift from r²SCAN in VASP, lined up by the atoms' potentials in each slab's middle, and followed to the interface along any field there.", "check_against_measurements": {"summary": "The valence offsets were compared with published measurements on 103 pairs, whatever face was measured, and the conduction offsets on 40, many of them derived from measured gaps. They were 0.91 and 0.93 eV off (root mean square). Half of the valence offsets were within 0.38 eV, but 19 missed by over 1 eV, and the worst by 3.9 eV. Sorted afterwards, those with a face that is said to be made neutral by a partly filled plane, or with a warning of a field, did no better than predicting no change, and those with a gap of over 6 eV were about 1.2 eV off. The work and the dipole are unchecked. About a fifth of the library was added after this comparison: most of its magnets, ordered alloys and semimetals, every crystal of over 24 atoms, and those with Pr, Nd or a noble gas.", "properties": {"valence offset": {"bar": "missed, with a mean error in a change of 0.92 eV, against a bar of 0.35 and 1.76 for predicting no change", "least_change_taken_as_resolved": "0.95 eV"}, "conduction offset": {"bar": "missed, with a mean error in a change of 0.70 eV, against a bar of 0.35 and 1.42 for predicting no change", "least_change_taken_as_resolved": "0.95 eV"}}}, "known_limit": "Our DFT code often warns that a k-mesh, which is shifted off Γ, lacks the crystal's symmetry. For 107 bulk crystals with that warning, the HSE06 gaps were within 0.1 eV of VASP's. Its effect on the slabs is untested.", "warnings": ["Under this face, AlGaN₂'s ordered cell has planes with unlike shares of Ga and Al, where a random alloy's are alike. So its bare levels and the values belong to this ordering and ending, and needn't be the alloy's.", "AlGaN₂ is a small ordered cell, which stands for a crystal whose mixed atoms are usually disordered. Its gap and band edges may differ from a random one's by a few tenths of an eV.", "Nothing tests how far the two crystals would react in time, or whether this interface could be grown. Other faces, endings or oxygen contents can give very different values."], "caution": "Some of these results are doubtful; see the notes after them.", "substrate": {"formula": "MgAl2O4", "space_group": "Fd-3m", "lattice_lengths_A": [8.062, 8.062, 8.062], "face": "(111)", "cells_in_the_ending": 2, "outer_planes_before_relaxing": "Al, Mg₂ at 0.6 Å, O₈ at 1.3 Å, Al₆ at 2.3 Å", "on_the_relaxed_bare_face": "each element's outermost atom lies at a depth of 0.0 Å for Al, 0.3 Å for Mg and 0.6 Å for O", "hse06_gap_eV": 7.27, "r2scan_rvv10_gap_without_spin_orbit_coupling_eV": 6.22, "spin_orbit_coupling_included": false, "bare_ionisation_energy_eV": 5.28, "bare_electron_affinity_eV": -1.99}, "film": {"formula": "AlGaN2", "space_group": "Pmc2_1", "lattice_lengths_A": [3.141, 5.435, 5.088], "face": "(100)", "cells_in_the_ending": 1, "outer_planes_before_relaxing": "Al₂N₂, Ga₂N₂ at 1.6 Å", "on_the_relaxed_bare_face": "each element's outermost atom lies at a depth of 0.0 Å for N, 0.2 Å for Al and 1.5 Å for Ga", "note": "The lattice lengths are the unstrained crystal's, and the bare levels the strained film's.", "hse06_gap_eV": 4.39, "r2scan_rvv10_gap_without_spin_orbit_coupling_eV": 3.55, "spin_orbit_coupling_included": true, "bare_ionisation_energy_eV": 6.7, "bare_electron_affinity_eV": 2.31}, "fit": "2 cells of AlGaN₂(100) on 2 of MgAl₂O₄(111), with [010] along [1-10], in 56.3 Å² and 208 atoms; the film is strained by +4.9% and −3.0% in the plane and −0.6% along its normal", "values": {"valence_offset_eV": 0.68, "conduction_offset_eV": -2.2, "work_of_separation_J_per_m2": 2.24, "shortest_distance_across_A": 1.78, "interface_dipole_eV": 2.1, "alignment": "straddling (type I), with the lower conduction edge in AlGaN₂ and the higher valence edge in AlGaN₂"}, "standard_errors": {"valence_offset_eV": 0.08, "conduction_offset_eV": 0.08, "interface_dipole_eV": 0.08}, "definitions": {"valence_offset_eV": "The film's valence edge less the substrate's.", "conduction_offset_eV": "The film's conduction edge less the substrate's.", "work_of_separation_J_per_m2": "The energy to part the interface into two relaxed slabs, with the film still strained.", "shortest_distance_across_A": "The shortest distance between an atom of the substrate and one of the film.", "interface_dipole_eV": "How far joining raises the film's levels against the substrate's, from where a common vacuum level puts them.", "standard_errors": "Rough allowances for tied endings, a field in a slab, charge in r²SCAN's bands or a semimetal's gap on the k-mesh. They aren't statistical, and leave out the method's own error."}, "search": ["the learned potential PET-MAD, with D3's dispersion, relaxed 32 placings of 2 pairs of endings, and has a work of separation of 2.32 J/m² for this one", "MgAl₂O₄(111) is made neutral by a partly filled outer plane, and ends, before relaxing and in 2 cells of its face, in Al, Mg₂ at 0.6 Å, O₈ at 1.3 Å, Al₆ at 2.3 Å", "AlGaN₂ ends, before relaxing and in one cell of its face, in Al₂N₂, Ga₂N₂ at 1.6 Å", "AlGaN₂'s indices are on its ordered cell's axes, and its (100) is the (11-20) face of its parent wurtzite"], "other_endings": ["in the same DFT with AlGaN₂ ending in Ga₂N₂, Al₂N₂ at 1.6 Å, which ranks 0.13 J/m² behind: valence offset +0.26 eV, conduction offset −2.62 eV, dipole +2.01 eV and work of separation 2.10 J/m², with a bare ionisation energy of 7.03 eV for AlGaN₂ and N–Al nearest across (its joined cell's furthest atom, of Ga, moved 0.55 Å; less sure, for a field in a slab and states deep in a bare slab's gap)"], "bonding": "shortest distance across 1.78 Å (N–Al, the film's atom first); contacts within 1.17 times their covalent radii and 0.7 Å of both atoms' shortest: N–Al 1.8 per nm² at 1.78 Å, Al–O 3.6 per nm² at 1.88–1.95 Å, N–Mg 3.6 per nm² at 2.10–2.18 Å, Al–Mg 3.6 per nm² at 2.76–2.85 Å", "structure": {"cell_A": [[-2.85, 4.937, 0.0], [-8.551, -4.937, 0.0], [0.0, 0.0, 50.4]], "symbols": "Al Mg Mg O O O O O O O O Al Al Al Al Al Al O O O O O O O O Mg Mg Al Al Mg Mg O O O O O O O O Al Al Al Al Al Al O O O O O O O O Mg Mg Al Al Mg Mg O O O O O O O O Al Al Al Al Al Al O O O O O O O O Mg Mg Al Al Mg Mg O O O O O O O O Al Al Al Al Al Al O O O O O O O O Mg Mg Al Ga Ga N N Al Al N N Ga Ga N N Al Al N N Ga Ga N N Al Al N N Ga Ga N N Al Al N N Ga Ga N N Al Al N N Ga Ga N N Al Al N N Ga Ga N N Al Al N N Ga Ga N N Al Al N N Ga Ga N N Al Al N N Ga Ga N N Al Al N N Ga Ga N N Al Al N N Ga Ga N N Al Al N N", "substrate_atoms": 112, "positions_from_the_learned_potential_A": [[-5.71, 3.28, 6.9], [-8.65, 1.59, 7.28], [-2.75, 1.71, 7.35], [-7.18, -2.41, 7.98], [-4.18, -2.41, 7.7], [-8.53, -0.07, 7.98], [-4.41, 2.51, 7.69], [-9.87, -2.41, 8.02], [-2.88, -0.14, 7.68], [-2.87, 4.93, 8.01], [-5.69, 0.01, 8.01], [-4.37, -0.79, 8.98], [-4.16, 4.18, 9.01], [-5.72, 1.55, 8.99], [-9.93, -0.8, 8.88], [-7.17, -0.85, 8.85], [-8.51, -3.26, 8.88], [-2.85, -1.64, 9.77], [-8.52, -1.63, 9.96], [-6.94, 0.78, 10.12], [-7.32, -4.22, 10.1], [-5.65, -1.46, 10.12], [-1.31, 0.7, 10.11], [-4.38, 0.76, 10.06], [-2.9, 3.45, 10.11], [-8.59, 1.62, 10.69], [-2.81, 1.67, 10.73], [-8.54, -4.93, 11.29], [-5.72, -0.01, 11.31], [-5.7, 3.29, 11.8], [-8.55, -1.65, 11.85], [-4.43, -0.73, 12.53], [-1.27, -0.73, 12.53], [-5.7, 1.47, 12.53], [-10.13, -0.73, 12.53], [-6.97, -0.73, 12.53], [-8.55, -3.47, 12.53], [-5.7, -3.29, 12.65], [-2.85, 1.65, 12.65], [-1.43, 0.82, 13.63], [-7.13, -4.11, 13.63], [-2.85, 3.29, 13.63], [-7.13, 0.82, 13.63], [-4.28, 0.82, 13.63], [-5.7, -1.65, 13.63], [-0.0, -0.0, 14.61], [-5.7, -0.0, 14.61], [-4.12, 2.38, 14.73], [-4.43, -2.56, 14.73], [-2.85, 0.18, 14.73], [-6.97, -2.56, 14.73], [-1.58, 2.38, 14.73], [-8.55, 0.18, 14.73], [-2.85, -1.65, 15.38], [-8.55, -1.65, 15.38], [-5.7, -3.29, 15.96], [-2.85, 1.65, 15.96], [-0.0, -0.0, 16.54], [-5.7, -0.0, 16.54], [-1.58, 0.91, 17.18], [-6.97, -4.03, 17.18], [-2.85, 3.11, 17.18], [-7.28, 0.91, 17.18], [-4.12, 0.91, 17.18], [-5.7, -1.82, 17.18], [-2.85, -1.65, 17.31], [-8.55, -1.65, 17.31], [-7.13, -2.47, 18.28], [-4.28, -2.47, 18.28], [-8.55, 0.0, 18.28], [-4.28, 2.47, 18.28], [-1.43, 2.47, 18.28], [-2.85, -0.0, 18.28], [-5.7, -3.29, 19.26], [-2.85, 1.65, 19.26], [-9.82, -0.91, 19.39], [-1.58, -0.91, 19.39], [-8.55, -3.11, 19.39], [-4.12, -0.91, 19.39], [-7.28, -0.91, 19.39], [-5.7, 1.82, 19.39], [-0.01, -0.0, 20.04], [-5.69, 0.0, 20.05], [-2.84, -1.63, 20.59], [-8.55, -1.67, 20.63], [-8.58, 1.6, 21.2], [-2.81, 1.67, 21.21], [-7.27, -2.37, 21.86], [-4.15, -2.38, 21.76], [-8.54, -0.22, 21.84], [-4.44, 2.55, 21.75], [-9.76, -2.41, 21.93], [-2.84, -0.16, 21.82], [-0.07, 0.01, 21.94], [-5.69, 0.03, 22.0], [-4.19, -0.84, 22.88], [-4.26, 4.08, 23.02], [-5.69, 1.74, 22.85], [-10.05, -0.83, 22.97], [-7.16, -0.85, 22.9], [-8.52, -3.39, 23.02], [-5.72, 3.26, 23.82], [-8.43, -1.64, 24.17], [-7.02, 0.78, 24.03], [-10.03, 0.71, 23.84], [-5.65, -1.46, 24.0], [-1.22, 0.63, 24.2], [-4.35, 0.82, 24.07], [-2.86, 3.37, 23.86], [-5.83, -3.3, 24.59], [-2.69, 1.75, 24.64], [-5.7, 0.06, 24.89], [-2.54, 2.97, 43.32], [-5.44, 3.05, 43.32], [-4.01, 1.89, 43.5], [-7.11, 2.32, 43.5], [-4.01, 0.77, 42.02], [-0.95, 0.41, 42.02], [-5.62, -0.2, 41.99], [-2.59, -0.5, 42.0], [-2.36, 2.86, 40.4], [-5.44, 3.26, 40.4], [-4.04, 1.86, 40.42], [-7.15, 2.31, 40.42], [-4.02, 0.78, 38.86], [-0.95, 0.39, 38.86], [-5.62, -0.2, 38.86], [-2.6, -0.5, 38.86], [-2.36, 2.86, 37.3], [-5.45, 3.26, 37.3], [-4.04, 1.87, 37.3], [-7.15, 2.3, 37.3], [-4.02, 0.78, 35.74], [-0.95, 0.39, 35.74], [-5.63, -0.21, 35.74], [-2.61, -0.51, 35.74], [-2.36, 2.86, 34.18], [-5.45, 3.26, 34.18], [-4.04, 1.87, 34.18], [-7.15, 2.3, 34.18], [-4.02, 0.78, 32.62], [-0.95, 0.39, 32.62], [-5.63, -0.21, 32.62], [-2.61, -0.51, 32.62], [-2.34, 2.86, 31.04], [-5.43, 3.27, 31.08], [-4.04, 1.89, 31.11], [-7.13, 2.29, 31.1], [-4.02, 0.78, 29.63], [-0.94, 0.39, 29.41], [-5.65, -0.21, 29.53], [-2.61, -0.5, 29.53], [-2.31, 2.86, 27.87], [-5.4, 3.25, 27.97], [-4.02, 1.92, 28.1], [-7.11, 2.31, 28.09], [-3.9, 0.55, 26.95], [-1.07, 0.32, 26.13], [-5.56, -0.11, 26.64], [-2.63, -0.56, 26.48], [-6.82, 0.5, 43.32], [-9.72, 0.58, 43.32], [-8.28, -0.58, 43.5], [-2.83, 4.79, 43.5], [-8.28, -1.7, 42.02], [-5.23, -2.06, 42.02], [-1.34, 2.27, 41.99], [-6.87, -2.97, 42.0], [-6.64, 0.39, 40.4], [-9.72, 0.79, 40.4], [-8.31, -0.61, 40.42], [-2.87, 4.78, 40.42], [-8.3, -1.69, 38.86], [-5.22, -2.08, 38.86], [-1.35, 2.26, 38.86], [-6.88, -2.97, 38.86], [-6.64, 0.39, 37.3], [-9.72, 0.79, 37.3], [-8.31, -0.6, 37.3], [-2.87, 4.77, 37.3], [-8.3, -1.69, 35.74], [-5.23, -2.08, 35.74], [-1.35, 2.26, 35.74], [-6.88, -2.98, 35.74], [-6.64, 0.39, 34.18], [-9.72, 0.79, 34.18], [-8.31, -0.6, 34.18], [-2.87, 4.77, 34.18], [-8.3, -1.69, 32.62], [-5.23, -2.08, 32.62], [-1.35, 2.26, 32.62], [-6.88, -2.98, 32.62], [-6.67, 0.37, 31.1], [-9.75, 0.78, 31.03], [-8.33, -0.62, 31.01], [-2.88, 4.77, 31.01], [-8.31, -1.7, 29.41], [-5.25, -2.09, 29.63], [-1.35, 2.26, 29.47], [-6.89, -3.0, 29.44], [-6.78, 0.42, 28.03], [-9.77, 0.76, 27.79], [-8.36, -0.65, 27.73], [-2.89, 4.74, 27.76], [-8.42, -1.92, 26.03], [-5.44, -1.89, 26.95], [-1.45, 2.14, 26.35], [-6.8, -2.87, 26.37]], "relaxed_positions_A": [[-5.71, 3.28, 6.9], [-8.65, 1.59, 7.28], [-2.75, 1.71, 7.35], [-7.18, -2.41, 7.98], [-4.18, -2.41, 7.7], [-8.53, -0.07, 7.98], [-4.41, 2.51, 7.69], [-9.87, -2.41, 8.02], [-2.88, -0.14, 7.68], [-2.87, 4.93, 8.01], [-5.69, 0.01, 8.01], [-4.37, -0.79, 8.98], [-4.16, 4.18, 9.01], [-5.72, 1.55, 8.99], [-9.93, -0.8, 8.88], [-7.17, -0.85, 8.85], [-8.51, -3.26, 8.88], [-2.85, -1.64, 9.77], [-8.52, -1.63, 9.96], [-6.94, 0.78, 10.12], [-7.32, -4.22, 10.1], [-5.65, -1.46, 10.12], [-1.31, 0.7, 10.11], [-4.38, 0.76, 10.06], [-2.9, 3.45, 10.11], [-8.59, 1.62, 10.69], [-2.81, 1.67, 10.73], [-8.54, -4.93, 11.29], [-5.72, -0.01, 11.31], [-5.7, 3.29, 11.8], [-8.55, -1.65, 11.85], [-4.43, -0.73, 12.53], [-1.27, -0.73, 12.53], [-5.7, 1.47, 12.53], [-10.13, -0.73, 12.53], [-6.97, -0.73, 12.53], [-8.55, -3.47, 12.53], [-5.7, -3.29, 12.65], [-2.85, 1.65, 12.65], [-1.43, 0.82, 13.63], [-7.13, -4.11, 13.63], [-2.85, 3.29, 13.63], [-7.13, 0.82, 13.63], [-4.28, 0.82, 13.63], [-5.7, -1.65, 13.63], [0.0, 0.0, 14.61], [-5.7, 0.0, 14.61], [-4.12, 2.38, 14.73], [-4.43, -2.56, 14.73], [-2.85, 0.18, 14.73], [-6.97, -2.56, 14.73], [-1.58, 2.38, 14.73], [-8.55, 0.18, 14.73], [-2.85, -1.65, 15.38], [-8.55, -1.65, 15.38], [-5.7, -3.29, 15.96], [-2.85, 1.65, 15.96], [0.0, 0.0, 16.54], [-5.7, 0.0, 16.54], [-1.58, 0.91, 17.18], [-6.97, -4.03, 17.18], [-2.85, 3.11, 17.18], [-7.28, 0.91, 17.18], [-4.12, 0.91, 17.18], [-5.7, -1.82, 17.18], [-2.85, -1.65, 17.31], [-8.55, -1.65, 17.31], [-7.13, -2.47, 18.28], [-4.28, -2.47, 18.28], [-8.55, 0.0, 18.28], [-4.28, 2.47, 18.28], [-1.43, 2.47, 18.28], [-2.85, 0.0, 18.28], [-5.7, -3.29, 19.26], [-2.85, 1.65, 19.26], [-9.82, -0.91, 19.39], [-1.58, -0.91, 19.39], [-8.55, -3.11, 19.39], [-4.12, -0.91, 19.39], [-7.28, -0.91, 19.39], [-5.7, 1.82, 19.39], [-0.01, -0.0, 20.02], [-5.69, 0.01, 20.05], [-2.84, -1.63, 20.58], [-8.55, -1.66, 20.62], [-8.59, 1.61, 21.19], [-2.81, 1.68, 21.2], [-7.27, -2.36, 21.87], [-4.16, -2.37, 21.78], [-8.54, -0.22, 21.86], [-4.44, 2.55, 21.77], [-9.77, -2.4, 21.94], [-2.85, -0.15, 21.83], [-0.07, 0.01, 21.93], [-5.69, 0.03, 22.02], [-4.2, -0.84, 22.89], [-4.27, 4.08, 23.01], [-5.69, 1.74, 22.86], [-10.05, -0.82, 22.97], [-7.16, -0.84, 22.91], [-8.53, -3.38, 23.01], [-5.72, 3.27, 23.84], [-8.43, -1.63, 24.18], [-7.03, 0.79, 24.05], [-10.05, 0.72, 23.85], [-5.65, -1.45, 24.02], [-1.23, 0.63, 24.2], [-4.36, 0.83, 24.11], [-2.86, 3.4, 23.88], [-5.84, -3.3, 24.58], [-2.68, 1.77, 24.61], [-5.71, 0.08, 24.9], [-2.54, 2.95, 43.34], [-5.44, 3.03, 43.35], [-4.0, 1.87, 43.53], [-7.1, 2.3, 43.53], [-4.01, 0.75, 42.05], [-0.95, 0.39, 42.05], [-5.61, -0.22, 42.02], [-2.59, -0.52, 42.02], [-2.36, 2.84, 40.42], [-5.44, 3.24, 40.43], [-4.03, 1.84, 40.45], [-7.15, 2.29, 40.45], [-4.02, 0.76, 38.89], [-0.95, 0.37, 38.89], [-5.62, -0.22, 38.89], [-2.6, -0.52, 38.89], [-2.36, 2.84, 37.33], [-5.45, 3.24, 37.33], [-4.03, 1.85, 37.33], [-7.14, 2.28, 37.33], [-4.02, 0.76, 35.77], [-0.95, 0.37, 35.77], [-5.62, -0.23, 35.77], [-2.61, -0.53, 35.77], [-2.36, 2.84, 34.21], [-5.45, 3.24, 34.21], [-4.03, 1.85, 34.21], [-7.14, 2.28, 34.21], [-4.02, 0.76, 32.65], [-0.95, 0.37, 32.65], [-5.62, -0.23, 32.65], [-2.61, -0.53, 32.65], [-2.34, 2.84, 31.06], [-5.43, 3.25, 31.1], [-4.03, 1.87, 31.13], [-7.12, 2.27, 31.13], [-4.02, 0.76, 29.64], [-0.94, 0.38, 29.42], [-5.64, -0.23, 29.56], [-2.6, -0.51, 29.56], [-2.3, 2.85, 27.89], [-5.39, 3.22, 28.0], [-4.0, 1.89, 28.11], [-7.11, 2.29, 28.11], [-3.86, 0.57, 26.9], [-1.06, 0.29, 26.11], [-5.54, -0.11, 26.66], [-2.61, -0.6, 26.5], [-6.81, 0.48, 43.34], [-9.71, 0.56, 43.35], [-8.28, -0.6, 43.53], [-2.83, 4.77, 43.53], [-8.28, -1.72, 42.05], [-5.22, -2.08, 42.05], [-1.34, 2.25, 42.02], [-6.86, -2.99, 42.02], [-6.64, 0.37, 40.42], [-9.72, 0.77, 40.43], [-8.31, -0.63, 40.45], [-2.87, 4.76, 40.45], [-8.29, -1.71, 38.89], [-5.22, -2.1, 38.89], [-1.35, 2.25, 38.89], [-6.87, -2.99, 38.89], [-6.63, 0.37, 37.33], [-9.72, 0.77, 37.33], [-8.31, -0.62, 37.33], [-2.87, 4.75, 37.33], [-8.3, -1.71, 35.77], [-5.22, -2.1, 35.77], [-1.35, 2.24, 35.77], [-6.88, -3.0, 35.77], [-6.63, 0.37, 34.21], [-9.72, 0.77, 34.21], [-8.31, -0.62, 34.21], [-2.87, 4.75, 34.21], [-8.3, -1.71, 32.65], [-5.22, -2.1, 32.65], [-1.35, 2.24, 32.65], [-6.88, -3.0, 32.65], [-6.67, 0.35, 31.12], [-9.75, 0.77, 31.06], [-8.33, -0.63, 31.04], [-2.88, 4.74, 31.04], [-8.31, -1.72, 29.43], [-5.25, -2.11, 29.65], [-1.34, 2.25, 29.5], [-6.88, -3.01, 29.47], [-6.77, 0.39, 28.05], [-9.77, 0.75, 27.81], [-8.36, -0.66, 27.77], [-2.88, 4.73, 27.78], [-8.42, -1.93, 26.04], [-5.39, -1.91, 26.92], [-1.46, 2.12, 26.37], [-6.78, -2.87, 26.4]], "largest_force_eV_per_A": 0.064}, "notes_on_the_results": {"warnings": ["The slab of MgAl₂O₄ carries a field, by which its levels are put 0.50 eV lower at the interface than in its middle. The values are less sure for that.", "Alone, the slab of MgAl₂O₄ has states deep in its gap, as a face that isn't fully reconstructed does. Its bare levels, the dipole and the work may therefore be far from a real surface's, and so may the line-up where the crystals hardly bond."]}, "run_times": ["structure search with the learned potential PET-MAD and D3 (208 atoms): 576 s on 16 vCPUs (AMD EPYC).", "r²SCAN+rVV10 potentials and edges of a bulk crystal in our DFT code, 2 runs (8 to 14 atoms): 4 to 5 s each on 16 vCPUs (AMD EPYC).", "HSE06 band edges of a bulk crystal in our DFT code, 2 runs (8 to 14 atoms): 7 to 11 s each on 16 vCPUs (AMD EPYC, Intel Xeon).", "r²SCAN+rVV10 relaxation of a slab in our DFT code, 5 runs (96 to 208 atoms): 49 to 459 s each on 16 vCPUs (AMD EPYC, Intel Xeon).", "r²SCAN+rVV10 single point of a slab in our DFT code, 5 runs (96 to 208 atoms): 24 to 164 s each on 16 vCPUs (AMD EPYC)."]}